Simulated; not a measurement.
{"formula": "Ag4SiP8", "space_group": "I4_1/a", "property": "band gap", "method": {"name": "HSE06, without phonons or spin–orbit coupling, but for the values that name the coupling", "program": "dft", "known_error": "In our tests on 80 compounds of Cu or Ag, HSE06 missed the measured gap by 0.35 eV on average, and was usually too narrow."}, "notes": ["HSE06's band edges were sought on its k-mesh, at points where the ground state's bands lie at or near their edges, and where its own levels pointed to a narrower gap. So a place that symmetry doesn't fix is usually taken from those bands, and is only rough.", "Coordinates of k are in the reciprocal axes of the conventional cell."], "values": {"band_gap_eV": 1.7, "gap_type": "indirect", "valence_top_at": "near k = (0.67, 0, 0)", "conduction_bottom_at": "near k = (0, 0, 0.4)", "least_direct_gap_eV": 1.93, "least_direct_gap_at": "near k = (0.01, 0.1, 0.39)", "band_gap_with_spin_orbit_eV": 1.69}, "structure": {"origin_choice": 2, "cell": {"a": 12.703, "c": 6.106}, "sites": [["Ag", "16f", 0.0182, 0.057, 0.6987], ["Si", "4a", 0, 0.25, 0.125], ["P", "16f", 0.084, 0.1347, 0.3469], ["P", "16f", 0.1624, 0.4732, 0.0861]], "relaxed_in": "r²SCAN", "starting_structure": "a guess, made by putting other elements into another crystal's structure, and relaxing or resizing it with learned potentials"}, "ground_state": {"method": "r²SCAN", "program": "dft", "energy_above_hull_meV_per_atom": 7, "band_gap_eV": 1.24, "magnetic_order": "none"}, "notes_on_the_results": {"notes": ["The gap with spin–orbit coupling is HSE06's, less the 0.01 eV that the coupling takes from the gap in r²SCAN on this structure."]}, "run_times": {"this_property": ["HSE06 single point with band energies (26 atoms, 45 k-points, bands at 9 k-points): 85 s on 16 vCPUs (AMD EPYC).", "r²SCAN+SOC single point with band energies (26 atoms, 24 k-points, with a search for the band edges over many further k-points): 33 s on 16 vCPUs (AMD EPYC).", "Together these used 31 vCPU-minutes.", "Of these, the runs added for a study of the band edges with spin–orbit coupling (methods run: r²SCAN+SOC) used 8.8 vCPU-minutes.", "A calculation may also rest on runs that weren't added for it."]}}